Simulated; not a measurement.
{"formula": "LaPd2Au3", "space_group": "Imm2", "property": "Bader charges", "method": {"name": "r²SCAN, with Bader's analysis of the density", "program": "our DFT code", "known_error": "In our tests on over 100 crystals, our DFT code's and VASP's mean charges of an element differed by 0.01 e in the median, and by about 0.3 e at most, in perchlorates, where our DFT code's match a calculation with all the electrons."}, "notes": ["A Bader charge is not an oxidation state: in a salt it's usually smaller, and in an alloy it also counts how the atoms share the space.", "Our own script averages the atoms' charges, and gives any maximum of the density on a bond between two like atoms of a non-metal or metalloid to those atoms.", "Electrons between the atoms, as in an electride, count as an atom's unless the density has a maximum there.", "The values leave out spin–orbit coupling."], "values": {"mean_charges_e": {"La": 1.71, "Pd": -0.26, "Au": -0.4}, "mean_basin_volumes_Å3": {"La": 19.6, "Pd": 17.4, "Au": 20.5}}, "structure": {"cell": {"a": 5.442, "b": 5.542, "c": 7.691}, "sites": [["La", "2a", 0, 0, 0], ["Pd", "4d", 0, 0.2493, 0.3712], ["Au", "2b", 0, 0.5, 0.7461], ["Au", "4c", 0.2491, 0, 0.6196]], "relaxed_in": "r²SCAN", "starting_structure": "a guess, made by putting other elements into another crystal's structure, and relaxing or resizing it with learned potentials"}, "ground_state": {"method": "r²SCAN", "program": "our DFT code", "energy_above_hull_meV_per_atom": 0, "magnetic_order": "none"}, "run_times": {"this_property": ["Our DFT code, r²SCAN single point with Bader charges (6 atoms, 9×9×9 k-mesh): 42 s on 4 vCPUs (AMD EPYC)."]}}